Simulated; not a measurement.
{"formula": "Fr2Tl3Pb", "space_group": "C2/c", "property": "orbital make-up of the electronic states", "method": {"name": "r²SCAN, with Löwdin's projections of the states", "program": "our DFT code", "known_error": "In our tests on 61 crystals, our DFT code and VASP agreed within 0.05 eV on a centre and 1 point on a share nine times in ten, but another choice of orbitals often changes a share by 10 to 60% of itself, and typically moves a centre by 0.1 eV, or by 0.3 for an early metal's d and 0.7 for a metal's p."}, "notes": ["Our DFT code projects the states on free atoms' orbitals, made orthogonal by Löwdin's method, and our own script averages over energy, so counts and shares are approximate.", "A shell's centre is the mean energy of the middle 80% of its filled states, over all its element's atoms, and its marks are the means around their 10% and 90% points. Its count includes its share of the bonds, so a formally empty shell has one too.", "Energies are from the Fermi level, and states are counted down to −17 eV. A shell may have gaps between its marks, so its centre is a mean and needn't be a level. Weight in a distant band can pull a mark far out, and the centre too.", "Densities of states are of both spins, and are converged to about 5%, except beside narrow peaks and in dips. Those at the Fermi level are averaged over about 0.1 eV, so beside a steep edge they take in its tail.", "The empty d shell of Fr isn't projected on, though those of Ca, Sr and Ba are. So the other atoms' figures take in part of that weight, and can read up to about a fifth higher than they would beside one of those three.", "The rest of the states lies in shells that aren't named, such as most elements' outer s, or in no orbital, as between the atoms. Most metals' empty p shells aren't projected on, so their neighbours' counts and shares take in part of that weight.", "These states are calculated without spin–orbit coupling, which would split Pb 6p and Tl 6p.", "The remaining notes are on the crystal's structure and ground state.", "Nearly all the compounds of Fr from which the hull is built are copies of like elements' compounds, so a missing competing phase is likelier than usual."], "caution": "The crystal's structure or ground state is in some doubt; see the notes after the results.", "structure": {"cell": {"a": 15.686, "b": 8.487, "c": 8.589, "beta": 105.86}, "sites": [["Fr", "8f", 0.1599, 0.0015, 0.0803], ["Tl", "4e", 0, 0.3019, 0.25], ["Tl", "8f", 0.1161, 0.4996, 0.5579], ["Pb", "4e", 0, 0.6891, 0.25]], "relaxed_in": "r²SCAN", "starting_structure": "a guess, made by putting other elements into another crystal's structure, with its cell estimated from like compounds, by learned potentials and a fit to DFT's volumes"}, "values": {"filled_shells": {"Tl 6s": {"electrons_per_atom": 1.6, "centre_eV": -5.81, "lower_mark_eV": -8.5, "upper_mark_eV": -3.1}, "Tl 6p": {"electrons_per_atom": 1.8, "centre_eV": -2.21, "lower_mark_eV": -8.6, "upper_mark_eV": -0.3}, "Pb 6s": {"electrons_per_atom": 1.7, "centre_eV": -8.04, "lower_mark_eV": -10.2, "upper_mark_eV": -5.4}, "Pb 6p": {"electrons_per_atom": 2.6, "centre_eV": -1.78, "lower_mark_eV": -7.0, "upper_mark_eV": -0.5}}, "states_at_the_fermi_level_per_eV_per_atom": 0.39, "mean_states_per_eV_per_atom_in_ranges_from_the_fermi_level": {"−1.5 to 0 eV": 0.69, "−0.3 to 0 eV": 0.47, "0 to 0.3 eV": 0.43, "0 to 1.5 eV": 0.41}, "shares_at_the_fermi_level_percent": {"Tl 6p": 62, "Pb 6p": 24, "Tl 6s": 4, "Pb 6s": 1, "the rest": 8}, "states_at_the_fermi_level_per_eV_per_atom_of_its_element": {"Tl 6s": 0.031, "Tl 6p": 0.49, "Pb 6s": 0.023, "Pb 6p": 0.58}}, "ground_state": {"method": "r²SCAN", "program": "our DFT code", "energy_above_hull_meV_per_atom": 27, "magnetic_order": "none"}, "notes_on_the_results": {"notes": ["Within 1.5 eV of the Fermi level the density of states, per eV and atom and averaged over about 0.1 eV, is highest (0.99) at −0.85 eV. It stays above half of that from −1.53 to −0.53 eV, which reaches beyond those 1.5 eV. Within 1.5 eV of the Fermi level it is lowest (0.23) at +1.15 eV.", "The remaining notes are on the crystal's structure and ground state.", "Spin–orbit coupling takes the ground state's density of states at the Fermi level from 0.39 to 0.58 per eV per atom. So large a change may come from a sharp peak, and is then unreliable."]}, "run_times": {"this_property": ["Our DFT code, r²SCAN single point with density of states (12 atoms, 5×5×5 k-mesh, 648-point k-mesh for the density of states): 2.8 min on 16 vCPUs (Intel Xeon)."]}}